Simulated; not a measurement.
{"material": "P6₃/mmc WSe₂(0001) on Pbcn MgTe₂O₅(110)", "family": "junctions of semiconductors and insulators", "design": {"substrate": "MgTe2O5", "film": "WSe2", "fit": 1}, "method": "One abrupt interface between two stoichiometric slabs in vacuum, at 0 K, with the film strained to the substrate. Indices are on the axes of each space group's standard setting. Each crystal was relaxed beforehand in r²SCAN+rVV10 in VASP. The learned potential PET-MAD ranked its faces and endings, and with D3 chose the arrangement, and but for magnetic metals and some other magnets set the film's thinning and inner displacements and each slab's far face, which DFT holds as they are. r²SCAN+rVV10 in our DFT code (PAW, 480 eV, dipole correction) relaxed up to 6 Å on each side of the interface, and the same atoms of each slab alone, for up to three pairs of endings. The values are those of the pair with the highest work of separation less the cost of its two cuts, which is the potential's less what the bare slabs gain in DFT. Band edges are those of the unstrained bulk crystals in HSE06, plus any spin–orbit shift from r²SCAN in VASP, lined up by the atoms' potentials in each slab's middle, and followed to the interface along any field there.", "check_against_measurements": {"summary": "The valence offsets were compared with published measurements on 103 pairs, whatever face was measured, and the conduction offsets on 40, many of them derived from measured gaps. They were 0.91 and 0.93 eV off (root mean square). Half of the valence offsets were within 0.38 eV, but 19 missed by over 1 eV, and the worst by 3.9 eV. Sorted afterwards, those with a face that is said to be made neutral by a partly filled plane, or with a warning of a field, did no better than predicting no change, and those with a gap of over 6 eV were about 1.2 eV off. The work and the dipole are unchecked. About a fifth of the library was added after this comparison: most of its magnets, ordered alloys and semimetals, every crystal of over 24 atoms, and those with Pr, Nd or a noble gas.", "properties": {"valence offset": {"bar": "missed, with a mean error in a change of 0.92 eV, against a bar of 0.35 and 1.76 for predicting no change", "least_change_taken_as_resolved": "0.95 eV"}, "conduction offset": {"bar": "missed, with a mean error in a change of 0.70 eV, against a bar of 0.35 and 1.42 for predicting no change", "least_change_taken_as_resolved": "0.95 eV"}}}, "warnings": ["Only those faces of MgTe₂O₅ that have small cells were tried, so it may have one of lower energy.", "Nothing tests how far the two crystals would react in time, or whether this interface could be grown. Other faces, endings or oxygen contents can give very different values."], "caution": "Some of these results are doubtful; see the notes after them.", "substrate": {"formula": "MgTe2O5", "space_group": "Pbcn", "lattice_lengths_A": [7.217, 10.587, 5.939], "face": "(110)", "cells_in_the_ending": 1, "outer_planes_before_relaxing": "Mg₂O₂, O₂ at 0.4 Å, Te₂O₂ at 1.2 Å, O₄ at 2.4 Å (the cut goes through a plane of Mg₂O₄, and leaves it partly filled, with Mg₂O₂)", "on_the_relaxed_bare_face": "each element's outermost atom lies at a depth of 0.0 Å for O, 0.6 Å for Mg and 0.8 Å for Te", "hse06_gap_eV": 3.27, "r2scan_rvv10_gap_without_spin_orbit_coupling_eV": 2.68, "spin_orbit_coupling_included": true, "bare_ionisation_energy_eV": 6.46, "bare_electron_affinity_eV": 3.19}, "film": {"formula": "WSe2", "space_group": "P6_3/mmc", "lattice_lengths_A": [3.299, 3.299, 13.083], "face": "(0001)", "cells_in_the_ending": 1, "outer_planes_before_relaxing": "Se, W at 1.7 Å", "on_the_relaxed_bare_face": "each element's outermost atom lies at a depth of 0.0 Å for Se and 1.7 Å for W", "note": "The lattice lengths are the unstrained crystal's, and the bare levels the strained film's.", "hse06_gap_eV": 1.42, "r2scan_rvv10_gap_without_spin_orbit_coupling_eV": 1.12, "spin_orbit_coupling_included": true, "bare_ionisation_energy_eV": 5.13, "bare_electron_affinity_eV": 3.72}, "fit": "8 cells of WSe₂(0001) on 1 of MgTe₂O₅(110), with [1-100] along [001], in 76.1 Å² and 224 atoms; the film is strained by +3.9% and −2.9% in the plane and +0.2% along its normal", "values": {"valence_offset_eV": 1.23, "conduction_offset_eV": -0.63, "work_of_separation_J_per_m2": 0.25, "shortest_distance_across_A": 3.19, "interface_dipole_eV": -0.1, "alignment": "straddling (type I), with the lower conduction edge in WSe₂ and the higher valence edge in WSe₂"}, "standard_errors": {}, "definitions": {"valence_offset_eV": "The film's valence edge less the substrate's.", "conduction_offset_eV": "The film's conduction edge less the substrate's.", "work_of_separation_J_per_m2": "The energy to part the interface into two relaxed slabs, with the film still strained.", "shortest_distance_across_A": "The shortest distance between an atom of the substrate and one of the film.", "interface_dipole_eV": "How far joining raises the film's levels against the substrate's, from where a common vacuum level puts them."}, "search": ["the learned potential PET-MAD, with D3's dispersion, relaxed 32 placings, and has a work of separation of 0.23 J/m² for this one", "MgTe₂O₅ ends, before relaxing and in one cell of its face, in Mg₂O₂, O₂ at 0.4 Å, Te₂O₂ at 1.2 Å, O₄ at 2.4 Å (the cut goes through a plane of Mg₂O₄, and leaves it partly filled, with Mg₂O₂)", "WSe₂ ends, before relaxing and in one cell of its face, in Se, W at 1.7 Å"], "other_endings": [], "bonding": "shortest distance across 3.19 Å (Se–O, the film's atom first); contacts within 1.17 times their covalent radii and 0.7 Å of both atoms' shortest: none", "structure": {"cell_A": [[5.939, 0.0, 0.0], [0.0, 12.813, 0.0], [0.0, 0.0, 64.0]], "symbols": "O O Mg Mg O O Te Te O O O O O O Te Te Te Te O O O O O O Te Te O O Mg Mg O O O O Mg Mg O O Te Te O O O O O O Te Te Te Te O O O O O O Te Te O O Mg Mg O O O O Mg Mg O O Te Te O O O O O O Te Te Te Te O O O O O O Te Te O O Mg Mg O O O O Mg Mg O O Te Te O O O O O O Te Te Te Te O O O O O O Te Te O O Mg Mg O O Se W Se Se W Se Se W Se Se W Se Se W Se Se W Se Se W Se Se W Se Se W Se Se W Se Se W Se Se W Se Se W Se Se W Se Se W Se Se W Se Se W Se Se W Se Se W Se Se W Se Se W Se Se W Se Se W Se Se W Se Se W Se Se W Se Se W Se Se W Se Se W Se Se W Se Se W Se Se W Se", "substrate_atoms": 128, "positions_from_the_learned_potential_A": [[4.53, 12.15, 7.08], [4.38, 5.75, 7.08], [4.42, 3.89, 7.68], [4.49, 10.3, 7.68], [3.87, 8.57, 7.11], [5.03, 2.16, 7.11], [5.6, 0.61, 7.91], [3.31, 7.01, 7.92], [2.67, 3.51, 8.48], [0.3, 9.92, 8.48], [5.15, 4.28, 9.5], [3.75, 10.68, 9.5], [4.3, 7.09, 9.62], [4.62, 0.67, 9.62], [0.03, 5.9, 9.96], [2.93, 12.3, 9.96], [0.07, 9.75, 10.3], [2.9, 3.34, 10.3], [1.45, 8.35, 10.52], [1.52, 1.95, 10.52], [1.12, 11.24, 10.8], [1.85, 4.83, 10.8], [3.29, 12.26, 11.8], [5.62, 5.85, 11.8], [0.04, 2.2, 11.84], [2.93, 8.61, 11.84], [2.66, 6.96, 12.66], [0.31, 0.55, 12.66], [1.48, 11.7, 12.78], [1.48, 5.3, 12.78], [1.09, 3.22, 13.04], [1.88, 9.63, 13.04], [4.85, 8.35, 13.2], [4.06, 1.95, 13.2], [4.45, 12.69, 13.45], [4.45, 6.28, 13.45], [3.26, 4.61, 13.61], [5.64, 11.01, 13.61], [5.9, 9.35, 14.38], [3.0, 2.94, 14.38], [2.67, 12.17, 14.4], [0.3, 5.76, 14.4], [4.85, 0.4, 15.47], [4.06, 6.8, 15.47], [4.45, 3.22, 15.73], [4.45, 9.63, 15.73], [5.9, 1.86, 15.97], [3.0, 8.27, 15.97], [0.03, 5.65, 16.23], [2.94, 12.06, 16.23], [1.48, 4.29, 16.47], [1.48, 10.7, 16.47], [1.09, 7.12, 16.72], [1.88, 0.71, 16.72], [3.26, 8.16, 17.8], [5.64, 1.75, 17.8], [0.03, 10.98, 17.82], [2.94, 4.57, 17.82], [2.67, 2.91, 18.59], [0.3, 9.31, 18.59], [1.48, 7.64, 18.74], [1.48, 1.23, 18.74], [1.09, 11.97, 19.0], [1.88, 5.57, 19.0], [4.85, 4.29, 19.16], [4.06, 10.7, 19.16], [4.45, 8.62, 19.42], [4.45, 2.22, 19.42], [3.26, 0.54, 19.58], [5.64, 6.95, 19.58], [5.9, 5.28, 20.34], [3.0, 11.69, 20.34], [2.67, 8.1, 20.36], [0.3, 1.7, 20.36], [4.85, 9.14, 21.44], [4.06, 2.74, 21.44], [4.45, 11.97, 21.7], [4.45, 5.56, 21.7], [5.9, 10.61, 21.93], [3.0, 4.2, 21.93], [0.03, 1.59, 22.19], [2.94, 7.99, 22.19], [1.48, 0.23, 22.43], [1.48, 6.64, 22.43], [1.09, 3.05, 22.69], [1.88, 9.46, 22.69], [3.26, 4.09, 23.76], [5.64, 10.5, 23.76], [0.03, 6.91, 23.78], [2.94, 0.51, 23.78], [2.67, 11.65, 24.55], [0.3, 5.25, 24.55], [1.48, 3.57, 24.71], [1.48, 9.98, 24.71], [1.09, 7.91, 24.96], [1.88, 1.5, 24.96], [4.85, 0.22, 25.13], [4.06, 6.63, 25.13], [4.44, 4.55, 25.36], [4.47, 10.96, 25.36], [3.27, 9.3, 25.51], [5.64, 2.9, 25.51], [5.93, 1.24, 26.3], [2.99, 7.64, 26.31], [2.65, 3.97, 26.36], [0.33, 10.39, 26.37], [4.79, 5.02, 27.37], [4.12, 11.43, 27.36], [4.46, 7.9, 27.67], [4.46, 1.49, 27.67], [5.84, 6.52, 27.87], [3.07, 0.11, 27.88], [5.9, 10.35, 28.2], [3.02, 3.94, 28.19], [1.64, 9.1, 28.52], [1.35, 2.69, 28.52], [0.83, 11.93, 28.69], [2.15, 5.52, 28.67], [3.32, 12.73, 29.7], [5.62, 6.34, 29.7], [0.31, 2.73, 30.16], [2.7, 9.14, 30.16], [2.16, 7.59, 31.01], [0.87, 1.19, 31.01], [1.58, 12.29, 30.5], [1.43, 5.89, 30.49], [1.35, 4.01, 31.03], [1.65, 10.41, 31.05], [2.73, 0.82, 56.92], [3.74, 12.03, 55.27], [2.73, 0.82, 53.61], [3.78, 12.04, 50.28], [2.77, 0.82, 48.62], [3.78, 12.04, 46.96], [2.76, 0.82, 43.71], [3.77, 12.04, 42.05], [2.76, 0.82, 40.39], [4.68, 10.46, 37.16], [3.67, 12.07, 35.52], [4.67, 10.47, 33.86], [2.73, 4.02, 56.92], [3.74, 2.42, 55.27], [2.73, 4.02, 53.61], [3.78, 2.43, 50.28], [2.77, 4.03, 48.62], [3.78, 2.43, 46.96], [2.76, 4.03, 43.71], [3.77, 2.43, 42.05], [2.76, 4.03, 40.39], [4.68, 0.86, 37.17], [3.66, 2.46, 35.53], [4.68, 0.86, 33.87], [5.7, 2.42, 56.92], [0.77, 0.82, 55.27], [5.7, 2.42, 53.61], [0.81, 0.83, 50.28], [5.74, 2.43, 48.62], [0.81, 0.83, 46.96], [5.73, 2.43, 43.71], [0.8, 0.82, 42.05], [5.73, 2.42, 40.39], [1.71, 12.07, 37.17], [0.7, 0.87, 35.53], [1.7, 12.09, 33.87], [2.73, 7.22, 56.92], [3.74, 5.62, 55.27], [2.73, 7.22, 53.61], [3.78, 5.63, 50.28], [2.77, 7.23, 48.62], [3.78, 5.63, 46.96], [2.76, 7.23, 43.71], [3.77, 5.63, 42.05], [2.76, 7.23, 40.39], [4.68, 4.06, 37.17], [3.67, 5.66, 35.52], [4.68, 4.06, 33.86], [5.7, 5.62, 56.92], [0.77, 4.02, 55.27], [5.7, 5.62, 53.61], [0.81, 4.03, 50.28], [5.74, 5.63, 48.62], [0.81, 4.03, 46.96], [5.73, 5.63, 43.71], [0.8, 4.03, 42.05], [5.73, 5.63, 40.39], [1.71, 2.47, 37.18], [0.7, 4.06, 35.52], [1.72, 2.46, 33.87], [2.73, 10.43, 56.92], [3.74, 8.82, 55.27], [2.73, 10.43, 53.61], [3.78, 8.83, 50.28], [2.77, 10.43, 48.62], [3.78, 8.83, 46.96], [2.76, 10.43, 43.71], [3.77, 8.83, 42.05], [2.76, 10.43, 40.39], [4.67, 7.26, 37.16], [3.66, 8.87, 35.52], [4.67, 7.26, 33.86], [5.7, 8.83, 56.92], [0.77, 7.22, 55.27], [5.7, 8.82, 53.61], [0.81, 7.23, 50.28], [5.74, 8.83, 48.62], [0.81, 7.23, 46.96], [5.73, 8.83, 43.71], [0.8, 7.23, 42.05], [5.73, 8.83, 40.39], [1.71, 5.66, 37.17], [0.7, 7.27, 35.52], [1.71, 5.66, 33.86], [5.7, 12.03, 56.92], [0.77, 10.43, 55.27], [5.7, 12.03, 53.61], [0.81, 10.43, 50.28], [5.74, 12.04, 48.62], [0.81, 10.44, 46.96], [5.73, 12.04, 43.71], [0.8, 10.43, 42.05], [5.73, 12.03, 40.39], [1.7, 8.86, 37.17], [0.7, 10.47, 35.52], [1.7, 8.87, 33.87]], "relaxed_positions_A": [[4.53, 12.15, 7.08], [4.38, 5.75, 7.08], [4.42, 3.89, 7.68], [4.49, 10.3, 7.68], [3.87, 8.57, 7.11], [5.03, 2.16, 7.11], [5.6, 0.61, 7.91], [3.31, 7.01, 7.92], [2.67, 3.51, 8.48], [0.3, 9.92, 8.48], [5.15, 4.28, 9.5], [3.75, 10.68, 9.5], [4.3, 7.09, 9.62], [4.62, 0.67, 9.62], [0.03, 5.9, 9.96], [2.93, 12.3, 9.96], [0.07, 9.75, 10.3], [2.9, 3.34, 10.3], [1.45, 8.35, 10.52], [1.52, 1.95, 10.52], [1.12, 11.24, 10.8], [1.85, 4.83, 10.8], [3.29, 12.26, 11.8], [5.62, 5.85, 11.8], [0.04, 2.2, 11.84], [2.93, 8.61, 11.84], [2.66, 6.96, 12.66], [0.31, 0.55, 12.66], [1.48, 11.7, 12.78], [1.48, 5.3, 12.78], [1.09, 3.22, 13.04], [1.88, 9.63, 13.04], [4.85, 8.35, 13.2], [4.06, 1.95, 13.2], [4.45, 12.69, 13.45], [4.45, 6.28, 13.45], [3.26, 4.61, 13.61], [5.64, 11.01, 13.61], [5.9, 9.35, 14.38], [3.0, 2.94, 14.38], [2.67, 12.17, 14.4], [0.3, 5.76, 14.4], [4.85, 0.4, 15.47], [4.06, 6.8, 15.47], [4.45, 3.22, 15.73], [4.45, 9.63, 15.73], [5.9, 1.86, 15.97], [3.0, 8.27, 15.97], [0.03, 5.65, 16.23], [2.94, 12.06, 16.23], [1.48, 4.29, 16.47], [1.48, 10.7, 16.47], [1.09, 7.12, 16.72], [1.88, 0.71, 16.72], [3.26, 8.16, 17.8], [5.64, 1.75, 17.8], [0.03, 10.98, 17.82], [2.94, 4.57, 17.82], [2.67, 2.91, 18.59], [0.3, 9.31, 18.59], [1.48, 7.64, 18.74], [1.48, 1.23, 18.74], [1.09, 11.97, 19.0], [1.88, 5.57, 19.0], [4.85, 4.29, 19.16], [4.06, 10.7, 19.16], [4.45, 8.62, 19.42], [4.45, 2.22, 19.42], [3.26, 0.54, 19.58], [5.64, 6.95, 19.58], [5.9, 5.28, 20.34], [3.0, 11.69, 20.34], [2.67, 8.1, 20.36], [0.3, 1.7, 20.36], [4.85, 9.14, 21.44], [4.06, 2.74, 21.44], [4.45, 11.97, 21.7], [4.45, 5.56, 21.7], [5.9, 10.61, 21.93], [3.0, 4.2, 21.93], [0.03, 1.59, 22.19], [2.94, 7.99, 22.19], [1.48, 0.23, 22.43], [1.48, 6.64, 22.43], [1.09, 3.05, 22.69], [1.88, 9.46, 22.69], [3.26, 4.09, 23.76], [5.64, 10.5, 23.76], [0.03, 6.91, 23.78], [2.94, 0.51, 23.78], [2.67, 11.65, 24.55], [0.3, 5.25, 24.55], [1.48, 3.57, 24.71], [1.48, 9.98, 24.71], [1.09, 7.91, 24.96], [1.88, 1.5, 24.96], [4.85, 0.22, 25.13], [4.06, 6.63, 25.13], [4.44, 4.55, 25.37], [4.47, 10.95, 25.37], [3.28, 9.29, 25.51], [5.63, 2.88, 25.51], [5.91, 1.23, 26.31], [3.0, 7.64, 26.31], [2.64, 3.99, 26.36], [0.33, 10.4, 26.36], [4.79, 5.01, 27.39], [4.12, 11.42, 27.39], [4.47, 7.89, 27.65], [4.45, 1.49, 27.65], [5.84, 6.51, 27.88], [3.08, 0.1, 27.88], [5.94, 10.34, 28.19], [2.98, 3.93, 28.19], [1.68, 9.12, 28.48], [1.3, 2.71, 28.49], [0.84, 11.93, 28.68], [2.14, 5.52, 28.67], [3.31, 12.77, 29.69], [5.61, 6.37, 29.69], [0.26, 2.75, 30.14], [2.72, 9.16, 30.13], [2.16, 7.62, 30.95], [0.84, 1.22, 30.96], [1.58, 12.31, 30.52], [1.41, 5.9, 30.51], [1.3, 4.01, 31.01], [1.68, 10.41, 31.0], [2.79, 0.87, 57.0], [3.8, 12.08, 55.34], [2.79, 0.87, 53.68], [3.84, 12.09, 50.35], [2.83, 0.88, 48.69], [3.84, 12.09, 47.03], [2.82, 0.88, 43.79], [3.83, 12.09, 42.13], [2.82, 0.88, 40.47], [4.67, 10.49, 37.13], [3.66, 12.1, 35.47], [4.67, 10.49, 33.81], [2.79, 4.07, 57.0], [3.8, 2.47, 55.34], [2.79, 4.07, 53.68], [3.84, 2.48, 50.35], [2.83, 4.08, 48.69], [3.84, 2.48, 47.03], [2.82, 4.08, 43.79], [3.83, 2.48, 42.13], [2.82, 4.08, 40.47], [4.67, 0.88, 37.14], [3.66, 2.49, 35.48], [4.68, 0.89, 33.82], [5.76, 2.47, 57.0], [0.83, 0.87, 55.34], [5.76, 2.47, 53.68], [0.87, 0.88, 50.35], [5.8, 2.48, 48.69], [0.87, 0.88, 47.03], [5.79, 2.48, 43.79], [0.86, 0.88, 42.13], [5.79, 2.48, 40.47], [1.71, 12.1, 37.13], [0.69, 0.89, 35.48], [1.7, 12.11, 33.82], [2.79, 7.28, 57.0], [3.8, 5.67, 55.34], [2.79, 7.27, 53.68], [3.84, 5.68, 50.35], [2.83, 7.28, 48.69], [3.84, 5.68, 47.03], [2.82, 7.28, 43.79], [3.83, 5.68, 42.13], [2.82, 7.28, 40.47], [4.68, 4.09, 37.13], [3.67, 5.69, 35.47], [4.68, 4.08, 33.81], [5.76, 5.67, 57.0], [0.83, 4.07, 55.34], [5.76, 5.67, 53.68], [0.87, 4.08, 50.35], [5.8, 5.68, 48.69], [0.87, 4.08, 47.03], [5.79, 5.68, 43.79], [0.86, 4.08, 42.13], [5.79, 5.68, 40.47], [1.71, 2.49, 37.14], [0.7, 4.09, 35.47], [1.71, 2.49, 33.83], [2.79, 10.48, 57.0], [3.8, 8.88, 55.34], [2.79, 10.48, 53.68], [3.84, 8.89, 50.35], [2.83, 10.49, 48.69], [3.84, 8.89, 47.03], [2.82, 10.49, 43.79], [3.83, 8.88, 42.13], [2.82, 10.49, 40.47], [4.67, 7.29, 37.13], [3.66, 8.89, 35.47], [4.68, 7.29, 33.81], [5.76, 8.88, 57.0], [0.83, 7.28, 55.34], [5.76, 8.88, 53.68], [0.87, 7.28, 50.35], [5.8, 8.89, 48.69], [0.87, 7.28, 47.03], [5.79, 8.88, 43.79], [0.86, 7.28, 42.13], [5.79, 8.88, 40.47], [1.71, 5.69, 37.13], [0.69, 7.3, 35.48], [1.7, 5.7, 33.82], [5.76, 12.08, 57.0], [0.83, 10.48, 55.34], [5.76, 12.08, 53.68], [0.87, 10.49, 50.35], [5.8, 12.09, 48.69], [0.87, 10.49, 47.03], [5.79, 12.09, 43.79], [0.86, 10.49, 42.13], [5.79, 12.09, 40.47], [1.7, 8.9, 37.14], [0.69, 10.49, 35.48], [1.7, 8.9, 33.83]], "largest_force_eV_per_A": 0.076}, "notes_on_the_results": {"warnings": ["MgTe₂O₅'s bare levels, and so the dipole, are those of its partly filled plane, and may be far from a real surface's. So may the line-up, where the crystals hardly bond.", "The joined cell has rearranged, moving an atom of Se in WSe₂ by 1.8 Å, and another search could end elsewhere.", "Alone, the slab of WSe₂ has rearranged, moving an atom of Se by 1.8 Å, much as in the joined cell. Its bare levels are that slab's, and the work is measured against it."]}, "run_times": ["structure search with the learned potential PET-MAD and D3 (224 atoms): 539 s on 16 vCPUs (AMD EPYC).", "r²SCAN+rVV10 potentials and edges of a bulk crystal in our DFT code, 2 runs (6 to 32 atoms): 6 to 8 s each on 16 vCPUs (AMD EPYC).", "HSE06 band edges of a bulk crystal in our DFT code (32 atoms): 12 s on 60 vCPUs (AMD EPYC).", "HSE06 band edges of a bulk crystal in our DFT code (6 atoms): 15 s on 16 vCPUs (AMD EPYC).", "r²SCAN+rVV10 relaxation of a slab in our DFT code, 3 runs (96 to 224 atoms): 183 to 1,054 s each on 16 vCPUs (AMD EPYC, Intel Xeon).", "r²SCAN+rVV10 single point of a slab in our DFT code, 3 runs (96 to 224 atoms): 108 to 652 s each on 16 vCPUs (Intel Xeon)."]}